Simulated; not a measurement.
{"formula": "Sr2(PO4)Cl", "space_group": "Pbcm", "property": "effective masses", "method": {"name": "r²SCAN without spin–orbit coupling or phonons, as the bare bands' conductivity masses, averaged over each edge's carriers at 300 K", "program": "The DFT code and BoltzTraP2 26.3.1", "known_error": "We have no test on bands as narrow as its holes', whose masses depend strongly on the functional, and whose real carriers often hop as small polarons, while in our tests the electrons' masses of 12 semiconductors were 8% off HSE06's."}, "notes": ["A carrier's mass is the harmonic mean over directions.", "The distance to the next band is the least at one k-point, among the states within 0.1 eV of the edge.", "Coordinates of k are in the reciprocal axes of the conventional cell.", "The remaining notes are on the crystal's structure and ground state.", "The gap in r²SCAN is typically 20 to 30% too narrow, by our tests."], "values": {"electron_mass_mₑ": 0.51, "electron_masses_by_direction_mₑ": {"along a": 0.47, "along b": 0.5, "along c": 0.56}, "electron_density_of_states_mass_mₑ": 0.5, "effective_density_of_conduction_states_at_300_K_per_cm3": 8.9e+18, "conduction_bottom_at": "Γ", "distance_to_the_next_conduction_band_eV": 0.7, "hole_mass_mₑ": 4.3, "hole_masses_by_direction_mₑ": {"along b": 2.7, "along a": 3.5, "along c": 27}, "hole_density_of_states_mass_mₑ": 5.1, "effective_density_of_valence_states_at_300_K_per_cm3": 2.9e+20, "valence_top_at": "zone-boundary point k = (0.5, 0, 0)", "distance_to_the_next_valence_band_eV": 0.0}, "structure": {"cell": {"a": 6.427, "b": 7.356, "c": 11.299}, "sites": [["Sr", "4c", 0.1344, 0.25, 0], ["Sr", "4d", 0.373, 0.5341, 0.25], ["P", "4c", 0.6365, 0.25, 0], ["O", "8e", 0.2232, 0.5843, 0.0247], ["O", "8e", 0.4943, 0.2226, 0.6097], ["Cl", "4d", 0.0117, 0.292, 0.25]], "relaxed_in": "r²SCAN", "starting_structure": "a guess, made by putting other elements into another crystal's structure, and relaxing or resizing it with learned potentials"}, "ground_state": {"method": "r²SCAN", "program": "dft", "energy_above_hull_meV_per_atom": 0, "magnetic_order": "none"}, "run_times": {"this_property": ["r²SCAN single point with band energies, 5 runs (32 atoms, 18 k-points): from 22 s (bands at 28 k-points) to 44 s (bands at 94 k-points) on 16 vCPUs, summing to 2.9 min.", "BoltzTraP2, band interpolation and Boltzmann transport (32 atoms, 12 bands, 248 irreducible k-points): 5 s on 4 vCPUs (AMD EPYC).", "Together these used 46 vCPU-minutes."]}}